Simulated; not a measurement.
{"formula": "SrPd4In6", "space_group": "P-6m2", "property": "plasma frequency and Fermi velocity", "method": {"name": "r²SCAN", "program": "The DFT code and BoltzTraP2 26.3.1", "known_error": "In our tests on 28 metals, its plasma frequencies missed the measured ones by 13% in the median and were mostly too high, most of all in the magnets Fe and FeSn, at 1.7 and 2.6 times the measured."}, "notes": ["BoltzTraP2 interpolated the bands from 528 irreducible k-points. The sums over the Fermi surface are at 300 K, without spin–orbit coupling. The plasma frequency is Drude's, unscreened. All electrons are taken to have one mean free path λ, which isn't calculated. Correlations that make electrons heavier are left out."], "values": {"plasma_frequency_eV": 5.13, "rms_fermi_velocity_1e5_m_per_s": 7.91, "resistivity_times_mean_free_path_1e-16_ohm_m2": 15.8, "lowest_plasma_frequency_eV": 4.14, "highest_plasma_frequency_eV": 6.69, "resistivity_times_mean_free_path_along_best_axis_1e-16_ohm_m2": 10.2, "resistivity_times_mean_free_path_along_worst_axis_1e-16_ohm_m2": 21.8}, "structure": {"cell": {"a": 7.839, "c": 4.379}, "sites": [["Sr", "1a", 0, 0, 0], ["Pd", "1c", "1/3", "2/3", 0], ["Pd", "3k", 0.7917, 0.2083, 0.5], ["In", "3j", 0.5342, 0.4658, 0], ["In", "3k", 0.1966, 0.8034, 0.5]], "relaxed_in": "r²SCAN", "starting_structure": "a guess, made by putting other elements into a known structure and scaling its cell"}, "ground_state": {"method": "r²SCAN", "program": "dft", "energy_above_hull_meV_per_atom": 14, "magnetic_order": "none"}, "notes_on_the_results": {"notes": ["The plasma frequency is 4.14 eV in the ab plane and 6.69 along c, with a root mean square of 5.13. On their own k-mesh, these sums have 0.34 states per eV and atom at the Fermi level.", "The resistivity times λ is 21.8 × 10⁻¹⁶ Ω m² in the ab plane and 10.2 along c, with a harmonic mean of 15.8."]}, "run_times": {"this_property": ["r²SCAN single point with band energies (11 atoms, 225 k-points, bands at 42 k-points): 53 s on 4 vCPUs (Intel Xeon).", "r²SCAN single point with band energies, 6 runs (11 atoms, 225 k-points): from 8 s (bands at 96 k-points) to 49 s (bands at 320 k-points) on 16 vCPUs, summing to 2.6 min.", "BoltzTraP2, band interpolation and Boltzmann transport, 4 runs (11 atoms, 7 bands): from 9 s (209 irreducible k-points) to 12 s (528 irreducible k-points) on 4 vCPUs (AMD EPYC), summing to 44 s.", "Together these used 48 vCPU-minutes."]}}